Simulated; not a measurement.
{"film": "amorphous In–Ga–Zn oxide (In:Ga:Zn = 10:1:1)", "defect": "one F in place of an O", "series": "F atoms in place of O in amorphous In–Ga–Zn oxide (In:Ga:Zn = 10:1:1), from site to site", "method": "Plane-wave PAW DFT in our DFT code, at the one k-point (¼, ¼, ¼) and at the film's own fixed lattice. r²SCAN found the structures, with the middle of a smooth cutoff at 330 eV in the searches and then at 540 eV. HSE06, DD-PBE0 and HISS are single points at those structures, at 510 eV. DD-PBE0 has 1/ε∞ = 0.25 of exact exchange, by the film's calculated ε∞, and HISS is a double range-separated hybrid. An even number of electrons was relaxed without spin, and then tested for a lower magnetic state in r²SCAN, but not in the hybrids. \"HSE06, relaxed\" is no single point, but has each structure converged again in HSE06. At each charge DFT relaxed starting structures about the site. Where a first round of those gave a form of the wanted sort, with an even number of electrons, a learned potential proposed more. The lowest form of that sort was taken, which needn't be the lowest in the cell. Where hops were searched, it then settled, step by step, into any lower minimum that it reaches with its charge kept, either over less than 0.2 eV or, if that minimum is no hop away, by a way no higher than its lowest hop. The film wasn't annealed about it. At +1 it's the ion F⁻ at the chosen O's site, or within 2.5 Å of it. At −1, r²SCAN searched for a form that traps two further electrons on metals, of which one lies within 4.2 Å of that site or of the ion. Where there is none, or the level (+1/−1) lies over the conduction edge, it's a shallow donor as far as this search shows, and any such trap is at most metastable. Its starts had the ion at or beside its site, so that form and level are for an ion that has had no time to diffuse away. Parting into a neutral vacancy and a distant ion is often lower, and is estimated apart, where both were calculated. That adds the vacancy's formation energy to that of the added ion that is its cell's lowest in r²SCAN, with no interaction or barrier. Charge 0 wasn't searched, since all three traps of one electron that we tested gave it to the band in a larger cell. A hop moves the defect by over 1.5 Å, or changes which anions are bonded to each other. It keeps its charge all the way, and in r²SCAN has a barrier back of at least 0.15 eV. Ways on which the charge leaves for a band weren't aimed at, and don't count. A move of under 2.5 Å counts only if the ion both loses a metal and gains one. Changing places with an O was hardly searched. A hop may only cross the void that it's in, and leaving that can take several times as much, so the lowest doesn't show how mobile it is. Its hops were aimed at places between the film's atoms. Most leave its own site vacant, though an O may move in. Those by way of a second vacancy, which may be far lower, weren't searched. A hop's barrier is r²SCAN's highest saddle over the start, with no zero-point energy or correction for images. Where it has several, those within 0.1 eV of that one were tested too, and some lower ones, as where its prefactor is large. Its rate adds the waiting time over any of them that lengthens the wait by a quarter or more in some method. An untested one may still be the slowest. A rate is along that one way, and counts no time in any minimum but the start. A hop's end may fall further. A single hop may be undone, so these aren't the activation energies of diffusion. Climbing-image nudged elastic bands (NEBs) ran towards the likeliest neighbouring minima. A saddle was sought at each hump, and any that converged was relaxed down both sides, until saddles, or NEBs with no hump, joined the two ends, or a few rounds had run. The lowest hops found are given, with each sort of end in turn. Rates are from harmonic transition-state theory with quantum modes and no thermal expansion, times Skodje and Truhlar's tunnelling factor for a parabolic barrier. A prefactor is one saddle's rate divided by exp(−barrier/kT), so it includes the zero-point energy, which the barrier leaves out. Every method's rate has r²SCAN's prefactor, in which any other mode within 15 cm⁻¹ of zero counts as 15. The modes are the whole cell's, at the lower cutoff. Structures and charges are r²SCAN's. A way that was still unjoined after a few rounds of NEBs was dropped, unless those put it under every joined hop, in which case more were run. In, Ga and Zn count as bonded to O, F or N within 2.65, 2.35 and 2.5 Å, and to Cl within 0.35 more. Two anions are bonded within 2.1 Å, or 2.3 with Cl. A metal's count of O leaves out an added O₂. Its bond to O is broken or made if it passes that length by 0.15 Å on both sides.", "film's_making": "The film is modelled by 7 cubic, periodic and stoichiometric cells of 177 atoms, with no surface and no hydrogen of their own. A learned potential cooled each from a melt, at 30 K/ps from 1,900 to 700 K, at no pressure. Most compositions were cooled more slowly, but those like this one then tend to crystallise. 1 more of this film's cells was dropped for beginning to crystallise. r²SCAN relaxed the cells to zero pressure, though a cube keeps a shear stress of about 1 GPa, and aged them: it put a vacancy (neutral, and +2) or a proton at each O, or a hydride beside each metal atom, relaxed, undid that and relaxed again, and kept any form that was over 0.04 eV lower with no O–O or metal–metal bond. A wider search can still find lower ones. A sputtered or ALD film isn't made so, and its structure may differ.", "known_errors": "At 14 sites of seven such defects in two compositions, r²SCAN's search was repeated with about twice the starts and paths. Two, of F and Cl in an O's place, found lower starts and hadn't ended. Of the others' 14 lowest barriers, eight stayed within 0.05 eV, and six fell, by 3 to 23%, so a lower hop is often missed. Converged again in cells four times as large, in r²SCAN at the lower cutoff, 13 barriers moved by 0.06 eV (root mean square; 4% of their mean), and one of them by about 20%. Another, which moves 26 atoms, didn't converge there. At the same structures, 94 r²SCAN barriers, none of them O₂'s, differed in VASP by 0.05 eV (root mean square; 4% of their mean), and the oxide ion's by 9%. Against the RPA at the same structures, 131 barriers of F, Cl, N₂ and the oxide ion differed by 8% in r²SCAN, 4% in HSE06, 5% in DD-PBE0 and 14% in HISS (root mean squares, over their mean of 1.3 eV). These defects' prefactors weren't tested, and nor was the harmonic approximation.", "lab_check": "We know of no measured barrier or rate that is surely this defect's, so these values are unchecked.", "cell": {"atoms": "In60 Ga6 Zn6 O105", "side_Å": 13.31, "film's_density_g/cm³": 6.57}, "site": "cell 6, site 79 (In4), an O that was chosen at random, apart from its cell's others, though its defect then led to a lower form of the cell", "charges": [{"charge": "+1", "start": {"it_is": "a fluoride ion", "its_anions": [{"atom": "F", "its_metals_(and_how_many_O_each_has)": "In at 2.15 Å (4 O), In at 2.26 Å (5 O), In at 2.50 Å (4 O)", "Bader_charge_e": -0.79}]}, "search": "18 relaxations at neighbouring places, 12 NEBs and 13 saddles, some of which may be the same", "hops": [{"hop": "F moves to another place", "its_move_Å": 3.14, "its_metals": {"kept": "In", "lost": "In2", "gained": "In2"}, "from_its_site_at_the_start_and_the_end_Å": [0.2, 3.2], "an_O_ends_within_1_Å_of_where_it_was": true, "saddles_on_the_way": 2, "film's_change": {"furthest_move": "F by 3.14 Å", "move_over_0.5_Å": "1 F, 13 O and 3 In", "bonds_broken": "8 In–O and 1 Ga–O", "bonds_made": "9 In–O"}, "saddle": {"its_unstable_mode_moves_most": "F", "its_anions": [{"atom": "F", "its_metals_(and_how_many_O_each_has)": "In at 2.10 Å (4 O), In at 2.27 Å (5 O)", "Bader_charge_e": -0.78}], "atoms_within_3.5_Å_of_the_moving_F_xyz": "F 0.00 0.00 0.00; In 0.90 1.84 -0.43; In -1.06 0.48 1.95; O -0.76 2.31 0.95; O -0.90 -2.47 -0.46; O 1.48 -2.08 1.63; In -1.67 -0.13 -2.59; O 2.00 -1.82 -1.61; O 2.38 1.21 -1.76; O -1.51 -1.61 2.41; O 1.03 0.76 3.16; O 0.33 -0.77 -3.32; In -0.43 -3.10 1.39; Ga 2.05 -0.37 -2.74; In 2.93 -1.90 0.20", "imaginary_wavenumber_cm⁻¹": 65}, "end": {"it_is": "a fluoride ion", "its_anions": [{"atom": "F", "its_metals_(and_how_many_O_each_has)": "In at 2.17 Å (4 O), In at 2.29 Å (5 O), In at 2.43 Å (6 O)", "Bader_charge_e": -0.81}]}, "end_over_the_start_eV": {"r²SCAN": 0.42, "HSE06": 0.45, "DD-PBE0": 0.45, "HISS": 0.47, "HSE06, relaxed": 0.43}, "barrier_eV": {"r²SCAN": 1.95, "HSE06": 1.81, "DD-PBE0": 1.82, "HISS": 1.79, "HSE06, relaxed": 1.8}, "barrier's_range_across_methods": {"eV": 0.16, "percent_of_their_mean": 9}, "zero-point_change_eV": 0.04, "rates": {"100 °C": {"prefactor_THz": 41.0, "log10_of_the_rate_per_second": {"r²SCAN": -12.7, "HSE06": -10.9, "DD-PBE0": -11.0, "HISS": -10.5, "HSE06, relaxed": -10.6}, "range_in_decades": 2.2}, "250 °C": {"prefactor_THz": 56.0, "log10_of_the_rate_per_second": {"r²SCAN": -5.0, "HSE06": -3.7, "DD-PBE0": -3.8, "HISS": -3.5, "HSE06, relaxed": -3.6}, "range_in_decades": 1.5}, "400 °C": {"prefactor_THz": 64.0, "log10_of_the_rate_per_second": {"r²SCAN": -0.8, "HSE06": 0.2, "DD-PBE0": 0.2, "HISS": 0.4, "HSE06, relaxed": 0.4}, "range_in_decades": 1.2}}, "notes": ["Much of the cell rearranges on the way, so its barrier and prefactor may depend strongly on the cell's size."]}], "barriers_of_the_other_hops_that_were_found,_in_r²SCAN_at_the_lower_cutoff_eV": [2.47, 2.59, 2.85, 2.88, 2.97], "notes": ["The search also has a saddle that r²SCAN converged from a structure to which HSE06 had carried a higher one."]}], "note_on_the_runs": "A run of rough relaxations has up to four, with the time of all and the steps of the longest.", "run_times": ["rough r²SCAN relaxations of a search, in our DFT code, 5 runs (177 atoms): 442 to 1,583 s each on 4 vCPUs (AMD EPYC, AMD EPYC 9755, Intel Xeon).", "rough r²SCAN bands, with their saddles and descents, in our DFT code, 12 runs (177 atoms): 517 to 3,124 s each on 4 vCPUs (AMD EPYC, AMD EPYC 9755, Intel Xeon).", "r²SCAN saddle search and single point, in our DFT code, 2 runs (177 atoms): 332 to 517 s each on 8 vCPUs (AMD EPYC 9755, Intel Xeon).", "HSE06 saddle search and single point, in our DFT code, 2 runs (177 atoms): 33 to 79 s each on one H100.", "a rough r²SCAN saddle and its descents, in our DFT code (177 atoms): 2,100 s on 4 vCPUs (Intel Xeon).", "single points in HSE06, DD-PBE0, HISS, with the search for lower states, in our DFT code, 2 runs (177 atoms): 41 s each on one H100.", "r²SCAN relaxation and single point, in our DFT code (177 atoms): 409 s on 8 vCPUs (Intel Xeon).", "HSE06 relaxation and single point, in our DFT code (177 atoms): 24 s on one H100.", "the whole cell's rough r²SCAN force constants, by finite differences, in our DFT code, 2 runs (177 atoms): 223 to 226 s each on one H100."]}